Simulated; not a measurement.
{"property": "nucleation of a metal on a surface: a small cluster, flat against heaped", "metal": "In", "atoms": 4, "substrate": "monolayer MoTe₂", "series": ["In clusters on monolayer MoTe₂, by the number of atoms", "Clusters of 4 atoms on monolayer MoTe₂, by the metal", "Clusters of 4 In atoms, by the substrate"], "slab": "It's one free-standing layer. Its cell has 48 atoms.", "method": "Plane-wave PAW DFT, with a dipole correction, a 2×2 k-mesh and 0.03 eV of Gaussian smearing, from which the energies are extrapolated to none. r²SCAN+rVV10 (cutoff 450 eV) chose the structures. PBEsol (420 eV) and rev-vdW-DF2 (420 eV) relaxed those again wherever they give a value, with no wider search. Each of these has its own lattice constant. HSE06+D3(BJ) (420 eV) gives single points on r²SCAN+rVV10's structures. In the DFT code each final energy had a search for lower electronic states with collinear spins, which doesn't try every magnetic order. There is no spin–orbit, zero-point or thermal term, and no vibrations were calculated. The free atom is in each method's lowest state, which needn't be the real atom's.", "search": "The learned potentials PET-MAD-S v1.6.0 and PET-OMat-S v1.0.0 (with D3) and a third one relaxed 450 random, grown and altered starts, and any that split or came within 4.3 Å of its periodic image was dropped. r²SCAN+rVV10 at 450 eV on a 1×1 k-mesh shifted off Γ began to relax 19 of their low structures, and went on with 7, of which 4 had the full settings. A potential also chose some of the relaxations' steps, but every structure here ends on DFT's own forces (at most 0.06 eV/Å, or 0.08 in the other relaxed methods). The lone adatom was relaxed from a structure that another search had found.", "definitions": "A cluster is heaped if an atom sits on top of others, or stands over 1.2 Å above one and clearly further from the slab, so an upright one counts. Any other is called flat, and can be tilted, puckered or even three-dimensional. Either may be a saddle. One under which a bond of the slab has parted counts apart, as reacted. Reactions, alloying and defects weren't searched for. But for their difference, the energies are of the lower of flat and heaped, and a positive binding is a gain.", "known_errors": "This method missed our own marks against measurements. In r²SCAN+rVV10, dimers' binding on metals had a median error of 47% (0.09 eV; always guessing the measured median gives 34%), too strong in 6 of 14, with the right sign in 10 of 11 changes over 0.1 eV. Lone atoms' binding, nearly all on metals, had a median error of 26% (0.53 eV; always guessing the measured median gives 15%), too strong in 21 of 26, with the right sign in 48 of 62 changes over 0.1 eV. Whether the flat cluster of six is the lower gave the observed wetting in 50 of 59 pairs, and wrongly said 'wets' in 9 and 'does not wet' in 0, while guessing that metals alone are wetted gets 50. No nitride, silica or passivated face was among these. A search of twice the effort from another seed, on 25 random pairs of this sort, ended over 0.1 eV lower for 8 of 129 structures and as much higher for 1 (by at most 1.2 eV, or 11% of that one's binding against free atoms). It found 6 forms that the first hadn't, and missed 3. With a denser mesh (and a metal one layer thicker) or a wider sheet, the binding per atom of 12 clusters of four against free atoms moved by at most 0.09 eV (2%). Heaped less flat moved by at most 0.11 eV (10% of its mean size), but for one case whose new search missed the lowest heap, by 2.0 eV.", "doubts": ["Some of these results are doubtful; see the notes after them."], "energies_eV": {"heaped less flat, for the whole cluster (positive if flat is lower)": {"r²SCAN+rVV10": 0.67, "PBEsol": 0.53, "rev-vdW-DF2": 0.59, "HSE06+D3(BJ)": 0.7}, "binding per atom, against lone adatoms": {"r²SCAN+rVV10": 0.47, "PBEsol": 0.57, "rev-vdW-DF2": 0.52, "HSE06+D3(BJ)": 0.16}, "binding of the last atom, against a lone adatom": {"r²SCAN+rVV10": 1.14, "PBEsol": 1.25, "rev-vdW-DF2": 1.13}, "binding per atom, against free atoms": {"r²SCAN+rVV10": 1.79, "PBEsol": 1.86, "rev-vdW-DF2": 1.7, "HSE06+D3(BJ)": 1.91}, "binding against two clusters, of 2 and 2 atoms": {"r²SCAN+rVV10": 1.49, "PBEsol": 1.55, "rev-vdW-DF2": 1.39, "HSE06+D3(BJ)": 0.66}}, "agreement_on_the_sign": {"heaped less flat, for the whole cluster (positive if flat is lower)": "all 4 methods agree", "binding per atom, against lone adatoms": "all 4 methods agree"}, "structures_in_r²SCAN+rVV10": {"surface_cell_ang": [[14.16, 0.0], [7.08, 12.26]], "flat": {"shape": "planar", "raised_atoms": 0, "distances_between_neighbours_ang": [2.95, 2.96, 3.01, 3.01], "each_atom's_nearest_in_the_slab_ang": ["Te 3.32", "Te 3.09", "Te 3.07", "Te 3.03"], "heights_over_the_clean_slab's_highest_atom_but_H_ang": [2.87, 2.95, 2.95, 2.98], "largest_move_of_a_slab_atom_but_H_ang": 0.07, "bader_charge_e": 0.42, "atoms'_Hirshfeld_moments_muB": [0.0, 0.0, 0.0, 0.0], "moment_of_the_cell_muB": 0.0, "highest_filled_and_lowest_empty_level_on_the_mesh_from_the_vacuum_eV": [-4.25, -3.8], "binding_within_the_cluster_lifted_off_and_frozen_eV": 5.11, "binding_of_that_frozen_cluster_to_the_slab_eV": 2.04, "distance_to_its_periodic_image_ang": 10.0, "atoms_from_its_middle_ang": ["In -1.86 -1.07 -0.07", "In -1.04 1.77 0.02", "In 1.00 -1.79 0.01", "In 1.89 1.09 0.04"], "nearest_slab_atoms_ang": ["Te 2.00 1.13 -2.98", "Te 0.27 -1.89 -2.97", "Te -1.48 1.14 -2.98", "Te -3.26 -1.91 -2.96"]}, "heaped": {"shape": "three-dimensional", "raised_atoms": 1, "distances_between_neighbours_ang": [2.78, 3.15, 3.16, 3.23, 3.28], "each_atom's_nearest_in_the_slab_ang": ["Te 5.21", "Te 3.15, Te 3.47, Te 3.50", "Te 3.03", "Te 3.08"], "heights_over_the_clean_slab's_highest_atom_but_H_ang": [4.93, 2.62, 2.79, 2.71], "largest_move_of_a_slab_atom_but_H_ang": 0.06, "bader_charge_e": 0.51, "atoms'_Hirshfeld_moments_muB": [0.0, 0.0, 0.0, 0.0], "moment_of_the_cell_muB": 0.0, "highest_filled_and_lowest_empty_level_on_the_mesh_from_the_vacuum_eV": [-4.14, -3.72], "binding_within_the_cluster_lifted_off_and_frozen_eV": 4.64, "binding_of_that_frozen_cluster_to_the_slab_eV": 1.84, "distance_to_its_periodic_image_ang": 10.0, "atoms_from_its_middle_ang": ["In -0.05 -0.06 1.66", "In -1.28 -1.02 -0.64", "In -0.62 2.18 -0.47", "In 1.95 -1.10 -0.55"], "nearest_slab_atoms_ang": ["Te -0.96 1.17 -3.31", "Te 0.82 -1.90 -3.30", "Te -2.71 -1.89 -3.31"]}}, "states_in_HSE06+D3(BJ)": {"flat": {"moment_of_the_cell_muB": 0.0, "highest_filled_and_lowest_empty_level_on_the_mesh_from_the_vacuum_eV": [-4.22, -3.58]}, "heaped": {"moment_of_the_cell_muB": 0.0, "highest_filled_and_lowest_empty_level_on_the_mesh_from_the_vacuum_eV": [-4.11, -3.52]}, "clean slab": {"band_edges_from_the_vacuum_on_a_3x3_mesh_through_Gamma_eV": [-5.21, -3.7]}, "D3's_part_of_heaped_less_flat_which_can_jump_with_coordination_eV": 0.16}, "lone_adatom": {"binding_against_the_free_atom_eV": {"r²SCAN+rVV10": 1.31, "PBEsol": 1.29, "rev-vdW-DF2": 1.18, "HSE06+D3(BJ)": 1.75}, "in_r²SCAN+rVV10": {"each_atom's_nearest_in_the_slab_ang": ["Te 3.12, Te 3.13, Te 3.21"], "heights_over_the_clean_slab's_highest_atom_but_H_ang": [2.33], "largest_move_of_a_slab_atom_but_H_ang": 0.19, "bader_charge_e": 0.54, "atoms'_Hirshfeld_moments_muB": [0.0], "moment_of_the_cell_muB": 1.0, "highest_filled_and_lowest_empty_level_on_the_mesh_from_the_vacuum_eV": [-3.82, -3.43]}}, "free_atom's_unpaired_electrons": {"r²SCAN+rVV10": 1.0, "PBEsol": 1.0, "rev-vdW-DF2": 1.0, "HSE06+D3(BJ)": 1.0}, "clean_slab_in_r²SCAN+rVV10": {"band_edges_from_the_vacuum_on_a_3x3_mesh_through_Gamma_eV": [-5.07, -3.9]}, "other_runs": "Those of the lone adatom, the clean slab and the other references are in this pair's record of two atoms, and each smaller cluster's in its own.", "notes_on_the_results": {"doubts": ["The program questioned the state or energy of the lone adatom in HSE06+D3(BJ) (dispersion_reference_change) and the heaped cluster in HSE06+D3(BJ) (dispersion_reference_change)."]}, "run_times": ["relaxations with a learned potential, and not DFT, 5 runs (52 atoms): 1 to 8 s each on one shared H100.", "search for a cluster's structures on the learned potential PET-MAD-S v1.6.0 (52 atoms): 304 s on 8 vCPUs (AMD EPYC).", "search for a cluster's structures on the learned potential PET-OMat-S v1.0.0 (52 atoms): 294 s on 8 vCPUs (AMD EPYC).", "r²SCAN+rVV10 points of a first look at a cluster, in the DFT code, 10 runs (52 atoms): 11 to 18 s each on one H100.", "r²SCAN+rVV10 points of a first look at a cluster (first steps chosen on PET-OMat-S v1.0.0, corrected to them), in the DFT code, 3 runs (52 atoms): 17 s each on one H100.", "r²SCAN+rVV10 points of a first look at a cluster (first steps chosen on PET-MAD-S v1.6.0, corrected to them), in the DFT code, 6 runs (52 atoms): 19 to 27 s each on one H100.", "r²SCAN+rVV10 points that relax a cluster (first steps chosen on PET-MAD-S v1.6.0, corrected to them), in the DFT code, 2 runs (52 atoms): 23 s each on one H100.", "r²SCAN+rVV10 points that relax a cluster (first steps chosen on PET-OMat-S v1.0.0, corrected to them), in the DFT code, 2 runs (52 atoms): 19 to 23 s each on one H100.", "r²SCAN+rVV10 points that relax a cluster, in the DFT code, 3 runs (52 atoms): 11 to 26 s each on one H100.", "r²SCAN+rVV10 points that relax a cluster, with the search for lower states (first steps chosen on PET-MAD-S v1.6.0, corrected to them), in the DFT code, 2 runs (52 atoms): 30 to 38 s each on one H100.", "r²SCAN+rVV10 points that relax a cluster, with the search for lower states, in the DFT code (52 atoms): 25 s on one H100.", "r²SCAN+rVV10 points that relax a cluster, with the search for lower states (first steps chosen on PET-OMat-S v1.0.0, corrected to them), in the DFT code (52 atoms): 57 s on one H100.", "PBEsol points that relax a cluster, with the search for lower states (first steps chosen on PET-MAD-S v1.6.0, corrected to them), in the DFT code (52 atoms): 22 s on one H100.", "rev-vdW-DF2 points that relax a cluster, with the search for lower states (first steps chosen on PET-MAD-S v1.6.0, corrected to them), in the DFT code (52 atoms): 25 s on one H100.", "HSE06+D3(BJ) single point of a cluster on its slab, with the search for lower states, in the DFT code, 2 runs (52 atoms): 58 to 66 s each on one H100.", "r²SCAN+rVV10 single points of a cluster lifted off its slab, with the search for lower states, in the DFT code, 2 runs (4 atoms): 11 to 18 s each on one H100.", "PBEsol points that relax a cluster, with the search for lower states, in the DFT code (52 atoms): 23 s on one H100.", "rev-vdW-DF2 points that relax a cluster, with the search for lower states, in the DFT code (52 atoms): 20 s on one H100."]}